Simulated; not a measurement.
{"formula": "CaAl", "space_group": "Pmmn", "property": "Bader charges", "method": {"name": "r²SCAN, with Bader's analysis of the density", "program": "our DFT code", "known_error": "In our tests on over 100 crystals, our DFT code's and VASP's mean charges of an element differed by 0.01 e in the median, and by about 0.3 e at most, in perchlorates, where our DFT code's match a calculation with all the electrons."}, "notes": ["Sites are numbered by element in the order of the structure's list, and are given only where an element's atoms differ by 0.05 e or more.", "A Bader charge is not an oxidation state: in a salt it's usually smaller, and in an alloy it also counts how the atoms share the space.", "Our own script averages the atoms' charges, and gives any maximum of the density on a bond between two like atoms of a non-metal or metalloid to those atoms.", "Electrons between the atoms, as in an electride, count as an atom's unless the density has a maximum there."], "caution": "The crystal's structure or ground state is in some doubt; see the notes after the results.", "structure": {"origin_choice": 2, "cell": {"a": 5.643, "b": 9.383, "c": 9.864}, "sites": [["Ca", "2a", 0.25, 0.25, 0.0082], ["Ca", "4e", 0.25, 0.0633, 0.4159], ["Ca", "4e", 0.25, 0.5505, 0.8083], ["Al", "2b", 0.25, 0.75, 0.5487], ["Al", "4e", 0.25, 0.6029, 0.1251], ["Al", "4f", 0.007, 0.25, 0.6859]], "relaxed_in": "r²SCAN", "starting_structure": "a guess, made by putting other elements into another crystal's structure, and relaxing or resizing it with learned potentials"}, "values": {"mean_charges_e": {"Ca": 1.24, "Al": -1.24}, "charges_of_unlike_sites_e": {"Al1": -1.92, "Al2": -1.4, "Al3": -0.75}, "mean_basin_volumes_Å3": {"Ca": 17.1, "Al": 35.2}}, "ground_state": {"method": "r²SCAN", "program": "our DFT code", "energy_above_hull_meV_per_atom": 0, "magnetic_order": "none"}, "notes_on_the_results": {"notes": ["The remaining notes are on the crystal's structure and ground state.", "Learned potentials relaxed some other structures of this formula and put them higher, and DFT didn't calculate them, so one may still be lower."]}, "run_times": {"this_property": ["Our DFT code, r²SCAN single point with Bader charges (20 atoms, 168 k-points): 17 s on 16 vCPUs (AMD EPYC)."]}}